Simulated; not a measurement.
{"series": "Selective deposition: each precursor on a layer of SiMe₂(nOct)(NMe₂) [(dimethylamino)dimethyl(octyl)silane] on bare Cu(111)", "what_changes": "the precursor", "about": "These values are gathered from the members' own records, and the series may have further members that aren't given here. A pair of members is compared in the methods that have both. The methods disagree on it if two put it in opposite orders, each by more than any stated margin, and it's otherwise too close to tell if one is within that margin. Signs are counted likewise. A percentage is null where the mean size is within the margin. Agreement between methods doesn't show that they're right.", "quantities": [{"quantity": "the whole precursor's adsorption energy on the full layer, in eV", "methods_and_checks": ["Plane-wave PAW DFT on slabs in the DFT code. Learned potentials proposed the structures, r²SCAN+rVV10 converged them, and any other method is a single point on those. Energies have no zero-point terms. Each member has the fastest of its searched reactions, by transition-state theory at 250 °C and 10 Pa, so the sort can change along the series. A product can fall back until its by-product leaves, or until a further step uses it up, which is assumed to take a second. An H atom that splits off an arriving molecule on a metal is assumed not to return. The layer is one packing in a small periodic cell, on an ideal slab, and a missing molecule repeats in every cell. A real layer has a range of gaps, and boundaries and dirt, and can spread aside to make room. A co-reactant can also change it, as by hydrolysing a silane's remaining ligands. So these numbers don't say whether a real film grows. No barrier in a layer has been checked against a measurement. Forty cases on layers were searched again, from another seed and with twice the effort. In r²SCAN+rVV10, 76 bound states moved by 0.06 eV on average (5% of the binding), and three were lower by 0.2 to 0.9 eV. 126 reactions' tops moved by 0.15 eV (13% of their mean distance from the gas's level): 12 were lower by 0.2 to 1.3 eV, and 14 higher by 0.2 to 1.0. So the fastest rate at 250 °C moved over a hundredfold on 17 of 75 faces. Both searches share their potentials and their rules for sites, and can miss the same path. These are calculated steps on ideal slabs, and no forecast of whether or where a film grows, even where the methods agree. A rule that we built on such steps called 22 of 50 published cases of selective deposition rightly (44%), where always saying “no selectivity” gets 25."], "members": [{"member": "Hf(NMe₂)₄ [tetrakis(dimethylamido)hafnium]", "r²SCAN+rVV10": -0.75, "rev-vdW-DF2": -0.68, "optB88-vdW": -1.0}, {"member": "HfCl₄ [hafnium tetrachloride]", "r²SCAN+rVV10": -0.43, "rev-vdW-DF2": -0.38, "optB88-vdW": -0.55}, {"member": "HfCp(NMe₂)₃ [(cyclopentadienyl)tris(dimethylamido)hafnium]", "r²SCAN+rVV10": -0.77, "rev-vdW-DF2": -0.68, "optB88-vdW": -1.0}, {"member": "Ru(EtCp)₂ [bis(ethylcyclopentadienyl)ruthenium]", "r²SCAN+rVV10": -0.75, "rev-vdW-DF2": -0.68, "optB88-vdW": -0.97}, {"member": "Ru(tmm)(CO)₃ [tricarbonyl(trimethylenemethane)ruthenium]", "r²SCAN+rVV10": -0.59, "rev-vdW-DF2": -0.51, "optB88-vdW": -0.75}, {"member": "RuO₄ [ruthenium tetroxide]", "r²SCAN+rVV10": -4.01, "rev-vdW-DF2": -2.89, "optB88-vdW": -3.08}], "agreement": {"margin": 0.1, "all methods": {"on_each_member's_sign": {"agree": 6, "disagree": 0}, "on_each_pair's_order": {"agree": 12, "disagree": 0, "too_close_to_tell": 3}}, "rev-vdW-DF2 against r²SCAN+rVV10": {"on_each_member's_sign": {"agree": 6, "disagree": 0}, "on_each_pair's_order": {"agree": 12, "disagree": 0, "too_close_to_tell": 3}, "mean_difference": 0.247, "mean_absolute_difference_as_percent_of_the_mean_size": 20.3, "mean_absolute_difference_in_changes_between_members_as_percent_of_their_mean_size": 29.4}, "optB88-vdW against r²SCAN+rVV10": {"on_each_member's_sign": {"agree": 6, "disagree": 0}, "on_each_pair's_order": {"agree": 12, "disagree": 0, "too_close_to_tell": 3}, "mean_difference": -0.00833, "mean_absolute_difference_as_percent_of_the_mean_size": 26.2, "mean_absolute_difference_in_changes_between_members_as_percent_of_their_mean_size": 34.1}}}, {"quantity": "the energy of the fastest reaction's top on the full layer, from the reactants, in eV", "methods_and_checks": ["Plane-wave PAW DFT on slabs in the DFT code. Learned potentials proposed the structures, r²SCAN+rVV10 converged them, and any other method is a single point on those. Energies have no zero-point terms. Each member has the fastest of its searched reactions, by transition-state theory at 250 °C and 10 Pa, so the sort can change along the series. A product can fall back until its by-product leaves, or until a further step uses it up, which is assumed to take a second. An H atom that splits off an arriving molecule on a metal is assumed not to return. The layer is one packing in a small periodic cell, on an ideal slab, and a missing molecule repeats in every cell. A real layer has a range of gaps, and boundaries and dirt, and can spread aside to make room. A co-reactant can also change it, as by hydrolysing a silane's remaining ligands. So these numbers don't say whether a real film grows. No barrier in a layer has been checked against a measurement. Forty cases on layers were searched again, from another seed and with twice the effort. In r²SCAN+rVV10, 76 bound states moved by 0.06 eV on average (5% of the binding), and three were lower by 0.2 to 0.9 eV. 126 reactions' tops moved by 0.15 eV (13% of their mean distance from the gas's level): 12 were lower by 0.2 to 1.3 eV, and 14 higher by 0.2 to 1.0. So the fastest rate at 250 °C moved over a hundredfold on 17 of 75 faces. Both searches share their potentials and their rules for sites, and can miss the same path. These are calculated steps on ideal slabs, and no forecast of whether or where a film grows, even where the methods agree. A rule that we built on such steps called 22 of 50 published cases of selective deposition rightly (44%), where always saying “no selectivity” gets 25."], "members": [{"member": "Hf(NMe₂)₄ [tetrakis(dimethylamido)hafnium]", "note": "Hf(NMe₂)₄ → C₈H₂₃HfN₄* + H*, by C–H scission. Somewhere on its path inhibitors have moved across the face, with no barrier calculated for that.", "r²SCAN+rVV10": 0.54, "rev-vdW-DF2": 0.64, "optB88-vdW": 0.28}, {"member": "HfCl₄ [hafnium tetrachloride]", "note": "HfCl₄ → HfCl₃* + Cl*. Its top is a constrained structure, and no saddle. Somewhere on its path inhibitors have moved across the face, with no barrier calculated for that.", "r²SCAN+rVV10": 0.14, "rev-vdW-DF2": 0.35, "optB88-vdW": 0.13}, {"member": "HfCp(NMe₂)₃ [(cyclopentadienyl)tris(dimethylamido)hafnium]", "note": "HfCp(NMe₂)₃ → C₁₁H₂₂HfN₃* + H*, by C–H scission. Its product has a HfC₁₁H₂₂N₃ with no bond to the face or the layer. Whether that would stay wasn't calculated. Somewhere on its path inhibitors have moved across the face, with no barrier calculated for that.", "r²SCAN+rVV10": 0.67, "rev-vdW-DF2": 0.82, "optB88-vdW": 0.48}, {"member": "Ru(EtCp)₂ [bis(ethylcyclopentadienyl)ruthenium]", "note": "Ru(EtCp)₂ → C₁₄H₁₇Ru* + H*, by C–H scission. Somewhere on its path inhibitors have moved across the face, with no barrier calculated for that.", "r²SCAN+rVV10": 1.04, "rev-vdW-DF2": 1.23, "optB88-vdW": 0.96}, {"member": "Ru(tmm)(CO)₃ [tricarbonyl(trimethylenemethane)ruthenium]", "note": "Ru(tmm)(CO)₃ → Ru(tmm)(CO)₂* + CO*. Its top is a constrained structure, and no saddle. Somewhere on its path inhibitors have moved across the face, with no barrier calculated for that.", "r²SCAN+rVV10": 0.33, "rev-vdW-DF2": 0.6, "optB88-vdW": 0.34}, {"member": "RuO₄ [ruthenium tetroxide]", "note": "RuO₄ → RuO₃* + O*.", "r²SCAN+rVV10": -3.13, "rev-vdW-DF2": -2.03, "optB88-vdW": -2.25}], "agreement": {"margin": 0.1, "all methods": {"on_each_member's_sign": {"agree": 6, "disagree": 0}, "on_each_pair's_order": {"agree": 14, "disagree": 0, "too_close_to_tell": 1}}, "rev-vdW-DF2 against r²SCAN+rVV10": {"on_each_member's_sign": {"agree": 6, "disagree": 0}, "on_each_pair's_order": {"agree": 14, "disagree": 0, "too_close_to_tell": 1}, "mean_difference": 0.337, "mean_absolute_difference_as_percent_of_the_mean_size": 34.5, "mean_absolute_difference_in_changes_between_members_as_percent_of_their_mean_size": 23.8}, "optB88-vdW against r²SCAN+rVV10": {"on_each_member's_sign": {"agree": 6, "disagree": 0}, "on_each_pair's_order": {"agree": 14, "disagree": 0, "too_close_to_tell": 1}, "mean_difference": 0.0583, "mean_absolute_difference_as_percent_of_the_mean_size": 24.4, "mean_absolute_difference_in_changes_between_members_as_percent_of_their_mean_size": 28.1}}}, {"quantity": "the whole precursor's adsorption energy on the layer with one molecule missing, in eV", "methods_and_checks": ["Plane-wave PAW DFT on slabs in the DFT code. Learned potentials proposed the structures, r²SCAN+rVV10 converged them, and any other method is a single point on those. Energies have no zero-point terms. Each member has the fastest of its searched reactions, by transition-state theory at 250 °C and 10 Pa, so the sort can change along the series. A product can fall back until its by-product leaves, or until a further step uses it up, which is assumed to take a second. An H atom that splits off an arriving molecule on a metal is assumed not to return. The layer is one packing in a small periodic cell, on an ideal slab, and a missing molecule repeats in every cell. A real layer has a range of gaps, and boundaries and dirt, and can spread aside to make room. A co-reactant can also change it, as by hydrolysing a silane's remaining ligands. So these numbers don't say whether a real film grows. No barrier in a layer has been checked against a measurement. Forty cases on layers were searched again, from another seed and with twice the effort. In r²SCAN+rVV10, 76 bound states moved by 0.06 eV on average (5% of the binding), and three were lower by 0.2 to 0.9 eV. 126 reactions' tops moved by 0.15 eV (13% of their mean distance from the gas's level): 12 were lower by 0.2 to 1.3 eV, and 14 higher by 0.2 to 1.0. So the fastest rate at 250 °C moved over a hundredfold on 17 of 75 faces. Both searches share their potentials and their rules for sites, and can miss the same path. These are calculated steps on ideal slabs, and no forecast of whether or where a film grows, even where the methods agree. A rule that we built on such steps called 22 of 50 published cases of selective deposition rightly (44%), where always saying “no selectivity” gets 25."], "members": [{"member": "Hf(NMe₂)₄ [tetrakis(dimethylamido)hafnium]", "r²SCAN+rVV10": -1.58, "rev-vdW-DF2": -1.2, "optB88-vdW": -1.62}, {"member": "HfCl₄ [hafnium tetrachloride]", "r²SCAN+rVV10": -1.62, "rev-vdW-DF2": -1.18, "optB88-vdW": -1.36}, {"member": "HfCp(NMe₂)₃ [(cyclopentadienyl)tris(dimethylamido)hafnium]", "r²SCAN+rVV10": -1.43, "rev-vdW-DF2": -1.18, "optB88-vdW": -1.6}, {"member": "Ru(EtCp)₂ [bis(ethylcyclopentadienyl)ruthenium]", "r²SCAN+rVV10": -1.37, "rev-vdW-DF2": -1.2, "optB88-vdW": -1.57}, {"member": "Ru(tmm)(CO)₃ [tricarbonyl(trimethylenemethane)ruthenium]", "r²SCAN+rVV10": -1.25, "rev-vdW-DF2": -0.63, "optB88-vdW": -0.71}, {"member": "RuO₄ [ruthenium tetroxide]", "r²SCAN+rVV10": -3.92, "rev-vdW-DF2": -2.89, "optB88-vdW": -3.06}], "agreement": {"margin": 0.1, "all methods": {"on_each_member's_sign": {"agree": 6, "disagree": 0}, "on_each_pair's_order": {"agree": 9, "disagree": 2, "too_close_to_tell": 4}}, "rev-vdW-DF2 against r²SCAN+rVV10": {"on_each_member's_sign": {"agree": 6, "disagree": 0}, "on_each_pair's_order": {"agree": 9, "disagree": 0, "too_close_to_tell": 6}, "mean_difference": 0.482, "mean_absolute_difference_as_percent_of_the_mean_size": 25.9, "mean_absolute_difference_in_changes_between_members_as_percent_of_their_mean_size": 38.4}, "optB88-vdW against r²SCAN+rVV10": {"on_each_member's_sign": {"agree": 6, "disagree": 0}, "on_each_pair's_order": {"agree": 9, "disagree": 2, "too_close_to_tell": 4}, "mean_difference": 0.208, "mean_absolute_difference_as_percent_of_the_mean_size": 18.5, "mean_absolute_difference_in_changes_between_members_as_percent_of_their_mean_size": 54.2}}}, {"quantity": "the energy of the fastest reaction's top on the layer with one molecule missing, from the reactants, in eV", "methods_and_checks": ["Plane-wave PAW DFT on slabs in the DFT code. Learned potentials proposed the structures, r²SCAN+rVV10 converged them, and any other method is a single point on those. Energies have no zero-point terms. Each member has the fastest of its searched reactions, by transition-state theory at 250 °C and 10 Pa, so the sort can change along the series. A product can fall back until its by-product leaves, or until a further step uses it up, which is assumed to take a second. An H atom that splits off an arriving molecule on a metal is assumed not to return. The layer is one packing in a small periodic cell, on an ideal slab, and a missing molecule repeats in every cell. A real layer has a range of gaps, and boundaries and dirt, and can spread aside to make room. A co-reactant can also change it, as by hydrolysing a silane's remaining ligands. So these numbers don't say whether a real film grows. No barrier in a layer has been checked against a measurement. Forty cases on layers were searched again, from another seed and with twice the effort. In r²SCAN+rVV10, 76 bound states moved by 0.06 eV on average (5% of the binding), and three were lower by 0.2 to 0.9 eV. 126 reactions' tops moved by 0.15 eV (13% of their mean distance from the gas's level): 12 were lower by 0.2 to 1.3 eV, and 14 higher by 0.2 to 1.0. So the fastest rate at 250 °C moved over a hundredfold on 17 of 75 faces. Both searches share their potentials and their rules for sites, and can miss the same path. These are calculated steps on ideal slabs, and no forecast of whether or where a film grows, even where the methods agree. A rule that we built on such steps called 22 of 50 published cases of selective deposition rightly (44%), where always saying “no selectivity” gets 25."], "members": [{"member": "Hf(NMe₂)₄ [tetrakis(dimethylamido)hafnium]", "note": "Hf(NMe₂)₄ → C₈H₂₃HfN₄* + H*, by C–H scission.", "r²SCAN+rVV10": -0.61, "rev-vdW-DF2": -0.44, "optB88-vdW": -0.79}, {"member": "HfCl₄ [hafnium tetrachloride]", "note": "HfCl₄ → HfCl₃* + Cl*.", "r²SCAN+rVV10": -1.39, "rev-vdW-DF2": -0.97, "optB88-vdW": -1.13}, {"member": "HfCp(NMe₂)₃ [(cyclopentadienyl)tris(dimethylamido)hafnium]", "note": "HfCp(NMe₂)₃ → C₁₁H₂₂HfN₃* + H*, by C–H scission.", "r²SCAN+rVV10": -0.72, "rev-vdW-DF2": -0.51, "optB88-vdW": -0.86}, {"member": "Ru(EtCp)₂ [bis(ethylcyclopentadienyl)ruthenium]", "note": "Ru(EtCp)₂ → C₁₄H₁₇Ru* + H*, by C–H scission.", "r²SCAN+rVV10": 0.13, "rev-vdW-DF2": 0.44, "optB88-vdW": 0.19}, {"member": "Ru(tmm)(CO)₃ [tricarbonyl(trimethylenemethane)ruthenium]", "note": "Ru(tmm)(CO)₃ → Ru(tmm)(CO)₂* + CO*.", "r²SCAN+rVV10": -0.87, "rev-vdW-DF2": -0.17, "optB88-vdW": -0.22}, {"member": "RuO₄ [ruthenium tetroxide]", "note": "RuO₄ → RuO₃* + O*.", "r²SCAN+rVV10": -3.16, "rev-vdW-DF2": -2.12, "optB88-vdW": -2.27}], "agreement": {"margin": 0.1, "all methods": {"on_each_member's_sign": {"agree": 6, "disagree": 0}, "on_each_pair's_order": {"agree": 12, "disagree": 2, "too_close_to_tell": 1}}, "rev-vdW-DF2 against r²SCAN+rVV10": {"on_each_member's_sign": {"agree": 6, "disagree": 0}, "on_each_pair's_order": {"agree": 12, "disagree": 2, "too_close_to_tell": 1}, "mean_difference": 0.475, "mean_absolute_difference_as_percent_of_the_mean_size": 41.4, "mean_absolute_difference_in_changes_between_members_as_percent_of_their_mean_size": 31.3}, "optB88-vdW against r²SCAN+rVV10": {"on_each_member's_sign": {"agree": 6, "disagree": 0}, "on_each_pair's_order": {"agree": 12, "disagree": 2, "too_close_to_tell": 1}, "mean_difference": 0.257, "mean_absolute_difference_as_percent_of_the_mean_size": 31.7, "mean_absolute_difference_in_changes_between_members_as_percent_of_their_mean_size": 41.8}}}]}